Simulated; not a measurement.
{"formula": "CmSb5O12", "space_group": "R-3m", "property": "Bader charges", "method": {"name": "r²SCAN, with Bader's analysis of the density", "program": "our DFT code", "known_error": "In our tests on over 100 crystals, our DFT code's and VASP's mean charges of an element differed by 0.01 e in the median, and by about 0.3 e at most, in perchlorates, where our DFT code's match a calculation with all the electrons."}, "notes": ["Sites are numbered by element in the order of the structure's list, and are given only where an element's atoms differ by 0.05 e or more.", "A Bader charge is not an oxidation state: in a salt it's usually smaller, and in an alloy it also counts how the atoms share the space.", "Our own script averages the atoms' charges, and gives any maximum of the density on a bond between two like atoms of a non-metal or metalloid to those atoms.", "The values leave out spin–orbit coupling.", "The remaining notes are on the crystal's structure and ground state.", "Nearly all the compounds of Cm from which the hull is built are copies of like elements' compounds, so a missing competing phase is likelier than usual.", "The gap in r²SCAN is typically 20 to 30% too narrow, by our tests.", "With spin–orbit coupling a gap in r²SCAN is usually too narrow, so it needn't be nearer the real one than the gap without.", "r²SCAN can choose the wrong magnetic order, or give one to a crystal that really has none."], "caution": "The crystal's structure or ground state is in some doubt; see the notes after the results.", "structure": {"cell": {"a": 7.291, "c": 16.285}, "sites": [["Cm", "3a", 0, 0, 0], ["Sb", "6c", 0, 0, 0.3505], ["Sb", "9d", 0.5, 0, 0.5], ["O", "18h", 0.1244, 0.8756, 0.1325], ["O", "18h", 0.1321, 0.8679, 0.715]], "relaxed_in": "r²SCAN", "starting_structure": "a guess, made by putting other elements into another crystal's structure, with its cell estimated from like compounds, by learned potentials and a fit to DFT's volumes"}, "values": {"mean_charges_e": {"Cm": 2.25, "Sb": 2.68, "O": -1.3}, "charges_of_unlike_sites_e": {"Sb1": 2.04, "Sb2": 3.11}, "mean_basin_volumes_Å3": {"Cm": 16.3, "Sb": 14.0, "O": 13.6}}, "ground_state": {"method": "r²SCAN", "program": "our DFT code", "energy_above_hull_meV_per_atom": 5, "magnetic_order": "ferromagnetic", "kind_of_order_is_decided_in_this_method": false}, "notes_on_the_results": {"notes": ["The remaining notes are on the crystal's structure and ground state.", "The magnetic order is undecided, since the lowest states are too close to rank with confidence."]}, "run_times": {"this_property": ["Our DFT code, r²SCAN single point with Bader charges (18 atoms, 6×6×6 k-mesh, spin-polarised): 17 s on 16 vCPUs (AMD EPYC)."]}}